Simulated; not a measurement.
{"formula": "FrPtAtO6", "space_group": "P312", "property": "orbital make-up of the electronic states", "method": {"name": "r²SCAN, with Löwdin's projections of the states", "program": "our DFT code", "known_error": "In our tests on 61 crystals, our DFT code and VASP agreed within 0.05 eV on a centre and 1 point on a share nine times in ten, but another choice of orbitals often changes a share by 10 to 60% of itself, and typically moves a centre by 0.1 eV, or by 0.3 for an early metal's d and 0.7 for a metal's p."}, "notes": ["Our DFT code projects the states on free atoms' orbitals, made orthogonal by Löwdin's method, and our own script averages over energy, so counts and shares are approximate.", "A shell's centre is the mean energy of the middle 80% of its filled states, over all its element's atoms, and its marks are the means around their 10% and 90% points. Its count includes its share of the bonds, so a formally empty shell has one too.", "What a shell has below the lowest energy that is counted, as in the 2s bands of N, O and F, is left out, so its count can be short.", "Energies are from the valence-band top, and states are counted down to −12 eV. A shell may have gaps between its marks, so its centre is a mean and needn't be a level. Weight in a distant band can pull a mark far out, and the centre too.", "The shares of the highest filled and the lowest empty state are means over any states that are degenerate with them. Those within 0.3 eV can differ, since a flatter band nearby can outweigh that state.", "The rest of the states lies in shells that aren't named, such as most elements' outer s, or in no orbital, as between the atoms. Most metals' empty p shells aren't projected on, so their neighbours' counts and shares take in part of that weight.", "These states are calculated without spin–orbit coupling, which would split At 6p and Pt 5d.", "The remaining notes are on the crystal's structure and ground state.", "Nearly all the compounds of At and Fr from which the hull is built are copies of like elements' compounds, so a missing competing phase is likelier than usual.", "Spin–orbit coupling, left out unless a result names it, is strong in At. In our r²SCAN tests it raised four astatides' formation energies by 0.2 eV per At atom, lowered KAtF₄'s by as much, and narrowed the astatides' gaps by up to 0.9 eV.", "In our tests on compounds of Rh, Ir, Pd, Pt or Au with oxygen or a halogen, the gap in r²SCAN was typically 30 to 50% narrower than HSE06's, which may itself be too wide.", "With spin–orbit coupling a gap in r²SCAN is usually too narrow, so it needn't be nearer the real one than the gap without."], "structure": {"cell": {"a": 5.348, "c": 7.007}, "sites": [["Fr", "1a", 0, 0, 0], ["Pt", "1d", "1/3", "2/3", 0.5], ["At", "1f", "2/3", "1/3", 0.5], ["O", "6l", 0.0096, 0.3728, 0.6573]], "relaxed_in": "r²SCAN", "starting_structure": "a guess, made by putting other elements into another crystal's structure, with its cell estimated from like compounds, by learned potentials and a fit to DFT's volumes"}, "values": {"filled_shells": {"Pt 5d": {"electrons_per_atom": 7.4, "centre_eV": -3.94, "lower_mark_eV": -6.8, "upper_mark_eV": -0.2}, "At 6p": {"electrons_per_atom": 1.7, "centre_eV": -5.85, "lower_mark_eV": -7.0, "upper_mark_eV": -2.6}, "O 2p": {"electrons_per_atom": 4.8, "centre_eV": -2.85, "lower_mark_eV": -6.2, "upper_mark_eV": -0.7}}, "shares_within_0.3_eV_of_the_valence_band_top_percent": {"O 2p": 62, "Pt 5d": 34, "At 6p": 1, "the rest": 3}, "shares_within_0.3_eV_of_the_conduction_band_bottom_percent": {"O 2p": 68, "Pt 5d": 14, "the rest": 17}, "shares_of_the_highest_filled_state_percent": {"O 2p": 61, "Pt 5d": 35, "At 6p": 2, "the rest": 3}, "shares_of_the_lowest_empty_state_percent": {"O 2p": 61, "Pt 5d": 16, "the rest": 24}}, "ground_state": {"method": "r²SCAN", "program": "our DFT code", "energy_above_hull_meV_per_atom": 64, "magnetic_order": "none"}, "run_times": {"this_property": ["Our DFT code, r²SCAN single point with density of states (9 atoms, 144 k-points, 1,152-point k-mesh for the density of states): 13 s on 16 vCPUs (AMD EPYC)."]}}